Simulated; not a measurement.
{"material": "amorphous Si₈₁La₁₃Al₆ oxynitride with 9% N", "family": "silicate, aluminate and oxynitride glasses", "design": {"Al": 6, "Mg": 0, "Sr": 0, "La": 13, "Y": 0, "Sc": 0, "Ta": 0, "Ti": 0, "nitrogen": 9}, "nominal_atomic_percent": {"Si": 28.69, "La": 4.61, "Al": 2.12, "O": 58.76, "N": 5.81}, "method": "One small cell of this glass, which a learned potential quenched from the melt. r²SCAN in the DFT code relaxed the atoms without spin, in a cell whose volume the potential had set, and HSE06 was run on the result. A gap lies between a cell's highest filled and lowest empty levels at Γ, so tail and defect states count. The formation energy is from the elements' crystals and O₂ and N₂ molecules, with no correction. The quench is many orders of magnitude faster than any real melt's, and the glass has no hydrogen or pores, so a deposited film may be denser or lighter. This composition may crystallise, unmix or lose nitrogen when it is really melted.", "check_against_measurements": "None of these values has been checked against measurements.", "atoms_in_the_cell": {"Al": 2, "La": 4, "N": 4, "O": 47, "Si": 22}, "shows_crystalline_order": false, "formation_energy_ev_per_atom": -2.869, "r2scan_gap_ev": 3.646, "hse06_gap_ev": 4.89, "relaxation": {"converged": true, "steps": 12, "energy_change_ev": -0.152, "largest_force_left_ev_per_angstrom": 0.026}, "structure_from_the_learned_potential": {"cubic_cell_side_angstrom": 10.454, "positions_angstrom": {"Al": [[5.822, 8.219, 0.788], [5.343, 1.932, 0.545]], "La": [[2.365, 7.695, 3.333], [0.053, 6.377, 9.732], [4.764, 2.423, 7.56], [0.782, 1.231, 1.89]], "N": [[6.709, 2.847, 1.482], [0.688, 8.584, 8.69], [0.039, 9.072, 3.203], [1.236, 1.05, 9.518]], "O": [[1.945, 2.947, 4.188], [3.848, 6.098, 5.439], [7.787, 2.433, 6.939], [0.087, 6.604, 6.917], [8.881, 10.149, 5.113], [6.263, 10.264, 5.54], [4.499, 5.79, 7.996], [4.393, 8.597, 1.788], [1.13, 7.405, 1.34], [3.393, 5.408, 10.378], [9.257, 2.078, 2.301], [7.214, 0.686, 3.255], [2.368, 3.526, 1.614], [8.615, 4.769, 6.199], [0.857, 0.733, 4.756], [8.664, 6.218, 8.497], [8.387, 0.758, 9.009], [10.016, 2.777, 8.23], [6.18, 5.952, 4.468], [8.49, 6.32, 3.378], [5.976, 4.867, 10.105], [4.352, 0.296, 7.133], [0.79, 8.848, 5.782], [7.714, 3.055, 4.244], [9.118, 7.569, 1.114], [4.104, 2.897, 10.089], [4.979, 8.136, 6.584], [0.137, 9.711, 0.585], [1.759, 2.327, 6.921], [2.725, 9.534, 10.388], [6.589, 9.573, 8.037], [4.153, 4.37, 3.494], [10.043, 2.838, 5.449], [8.364, 5.095, 0.932], [1.808, 5.527, 3.326], [5.938, 1.272, 9.453], [7.124, 8.493, 3.914], [6.836, 9.543, 0.215], [4.386, 0.777, 1.336], [6.609, 6.964, 1.661], [2.409, 10.065, 2.506], [1.691, 3.702, 9.372], [5.19, 3.821, 5.876], [8.093, 7.192, 5.93], [5.124, 7.422, 9.876], [2.523, 7.414, 7.161], [7.87, 3.323, 9.481]], "Si": [[4.808, 5.903, 9.63], [0.998, 7.982, 7.159], [1.229, 9.837, 9.706], [6.96, 10.435, 9.352], [1.061, 2.23, 5.396], [2.561, 4.138, 3.2], [8.497, 3.263, 5.658], [8.505, 2.283, 8.441], [7.715, 2.199, 2.794], [4.922, 4.987, 4.818], [1.097, 2.344, 8.521], [7.39, 10.021, 4.42], [7.225, 4.037, 0.338], [3.516, 9.898, 1.331], [2.889, 3.86, 0.059], [5.491, 9.665, 6.843], [8.098, 6.472, 1.807], [10.414, 9.777, 4.699], [4.0, 6.886, 6.871], [7.433, 6.981, 4.457], [10.394, 8.478, 1.67], [8.921, 6.188, 6.917]]}}, "structure_relaxed_by_dft": {"cubic_cell_side_angstrom": 10.454, "positions_angstrom": {"Al": [[5.828, 8.241, 0.765], [5.357, 1.915, 0.545]], "La": [[2.422, 7.666, 3.339], [10.446, 6.37, 9.707], [4.605, 2.366, 7.589], [0.824, 1.207, 2.015]], "N": [[6.728, 2.86, 1.452], [0.796, 8.492, 8.762], [0.031, 9.045, 3.247], [1.294, 0.981, 9.413]], "O": [[1.97, 2.916, 4.184], [3.889, 6.059, 5.43], [7.85, 2.425, 6.921], [0.092, 6.587, 6.987], [8.805, 10.226, 5.057], [6.191, 10.268, 5.5], [4.368, 5.834, 8.017], [4.45, 8.614, 1.829], [1.171, 7.41, 1.386], [3.391, 5.392, 10.415], [9.255, 2.033, 2.314], [7.139, 0.676, 3.193], [2.384, 3.512, 1.635], [8.597, 4.79, 6.15], [0.816, 0.737, 4.751], [8.585, 6.203, 8.465], [8.383, 0.801, 9.022], [10.033, 2.816, 8.264], [6.229, 5.905, 4.493], [8.495, 6.333, 3.348], [5.955, 4.904, 10.089], [4.315, 0.241, 7.158], [0.577, 8.927, 5.908], [7.707, 3.025, 4.233], [9.154, 7.588, 1.103], [4.115, 2.885, 10.117], [5.019, 8.11, 6.599], [0.205, 9.727, 0.626], [1.75, 2.333, 6.904], [2.782, 9.55, 10.453], [6.617, 9.61, 7.995], [4.188, 4.337, 3.513], [10.056, 2.877, 5.419], [8.358, 5.12, 0.908], [1.822, 5.49, 3.367], [5.916, 1.272, 9.428], [7.108, 8.485, 3.906], [6.839, 9.562, 0.183], [4.405, 0.795, 1.388], [6.629, 6.974, 1.615], [2.453, 10.025, 2.573], [1.726, 3.654, 9.385], [5.193, 3.777, 5.91], [8.153, 7.224, 5.892], [5.078, 7.45, 9.873], [2.507, 7.532, 6.905], [7.869, 3.385, 9.447]], "Si": [[4.766, 5.932, 9.629], [0.974, 7.996, 7.175], [1.306, 9.799, 9.749], [6.962, 0.008, 9.32], [1.053, 2.231, 5.383], [2.593, 4.127, 3.218], [8.498, 3.265, 5.634], [8.51, 2.311, 8.436], [7.707, 2.18, 2.769], [4.962, 4.938, 4.847], [1.095, 2.314, 8.519], [7.323, 10.034, 4.383], [7.209, 4.071, 0.307], [3.556, 9.903, 1.397], [2.907, 3.843, 0.083], [5.491, 9.654, 6.834], [8.114, 6.5, 1.781], [10.333, 9.795, 4.719], [3.979, 6.898, 6.828], [7.451, 6.977, 4.44], [10.44, 8.479, 1.695], [8.914, 6.191, 6.899]]}}, "run_times": ["a learned potential's quench at 7 K/ps in LAMMPS, 4 melts to a run, 4 runs (398 to 401 atoms): 4,586 to 4,746 s each on 4 vCPUs (AMD EPYC).", "a learned potential's quench of 6 small cells in LAMMPS (79 atoms): 172 s on 4 vCPUs (Intel Xeon).", "r²SCAN relaxation, 6 runs (79 to 82 atoms): 53 to 80 s each on 16 vCPUs (Intel Xeon).", "r²SCAN single point, 6 runs (79 to 82 atoms): 9 to 13 s each on 16 vCPUs (Intel Xeon).", "HSE06 single point, 6 runs (79 to 82 atoms): 17 to 41 s each on 16 vCPUs (Intel Xeon)."]}